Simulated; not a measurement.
{"film": "amorphous In–Ga–Zn oxide (In:Ga:Zn = 2:3:1)", "defect": "one H in an oxygen vacancy", "series": "Single H atoms in oxygen vacancies in amorphous In–Ga–Zn oxide (In:Ga:Zn = 2:3:1), from site to site", "method": "Plane-wave PAW DFT in our DFT code, at the one k-point (¼, ¼, ¼) and at the film's own fixed lattice. r²SCAN found the structures, with the middle of a smooth cutoff at 330 eV in the searches and then at 540 eV. HSE06, DD-PBE0 and HISS are single points at those structures, at 510 eV. DD-PBE0 has 1/ε∞ = 0.282 of exact exchange, by the film's calculated ε∞, and HISS is a double range-separated hybrid. An even number of electrons was relaxed without spin, and then tested for a lower magnetic state in r²SCAN, but in the hybrids only at saddles with a narrow gap. \"HSE06, relaxed\" is no single point, but has each structure converged again in HSE06. At each charge DFT relaxed starting structures about the site, and for a full shell that stayed there a learned potential proposed more. The lowest form at the site was taken, which needn't be the lowest in the cell. Where hops were searched, it then settled, step by step, into any lower minimum that it reaches with its electrons kept, either over less than 0.2 eV or, if that minimum is no hop away, by a way no higher than its lowest hop. Values are for the settled form unless they say otherwise. Only forms with the H on metal were searched, and a hydroxyl beside trapped electrons may lie lower. Further electrons count as the defect's if a metal within 4.2 Å of the H has a good share of them, so their trap may be a new bond beside it. Some starts at −1 moved metals or an O by 1 to 3 Å to make room for one, and how fast such a form arises is unknown. The learned potential followed up only the first round of those starts, and only where that gave a new or lower form. A hop moves an O or H by over 1.5 Å to another site, or changes what an H is bonded to. It keeps any trapped electrons at every minimum and saddle on its way, and in r²SCAN has a barrier back of at least 0.15 eV. Its barrier is r²SCAN's highest saddle over the start, with no zero-point energy or correction for images. Where it has several, those within 0.1 eV of that one were tested too, and some lower ones, as where its prefactor is large. Its rate adds the waiting time over any of them that lengthens the wait by a quarter or more in some method. An untested one may still be the slowest. A rate is along that one way, and counts no time in any minimum but the start. A hop's end may fall further. A single hop may be undone, so these aren't the activation energies of diffusion. Climbing-image nudged elastic bands (NEBs) ran towards the likeliest neighbouring minima. A saddle was sought at each hump, and any that converged was relaxed down both sides, until saddles, or NEBs with no hump, joined the two ends, or a few rounds had run. The lowest hops found are given, with each sort of end in turn. Rates are from harmonic transition-state theory with quantum modes and no thermal expansion, times Skodje and Truhlar's tunnelling factor for a parabolic barrier. A prefactor is one saddle's rate divided by exp(−barrier/kT), so it includes the zero-point energy, which the barrier leaves out. Every method's rate has r²SCAN's prefactor, in which any other mode within 15 cm⁻¹ of zero counts as 15. The modes are the whole cell's, at the lower cutoff. Structures and charges are r²SCAN's. In, Ga and Zn count as bonded to O within 2.65, 2.35 and 2.5 Å, and to H within 2.45, 2.2 and 2.25. A bond to O is broken or made if it passes that by 0.15 Å on both sides. Coordinates are in Å from the O, the vacant site, the H or the middle of two H.", "film's_making": "The film is modelled by 8 cubic, periodic and stoichiometric cells of 174 atoms, with no surface and no hydrogen of their own. A learned potential cooled each from a melt, at 10 K/ps from 1,900 to 700 K, at no pressure. r²SCAN relaxed the cells to zero pressure, though a cube keeps a shear stress of about 1 GPa, and aged them: it put a vacancy (neutral, and +2) or a proton at each O, or a hydride beside each metal atom, relaxed, undid that and relaxed again, and kept any form that was over 0.04 eV lower with no O–O or metal–metal bond. A wider search can still find lower ones. A sputtered or ALD film isn't made so, and its structure may differ.", "known_errors": "At 34 sites r²SCAN's search was repeated with twice the effort and another seed. Of their 50 lowest barriers, 37 stayed within 0.05 eV. The rest moved by a median of 24%, and three several-fold, mostly as the defect began in another form. At the full cutoff and with opposite finite differences, 12 hops' r²SCAN prefactors moved by 0.08 of a decade (root mean square; 20%), but the harmonic approximation itself wasn't tested. Converged again in cells eight times as large, in r²SCAN at the lower cutoff, 61 barriers moved by 0.10 eV (root mean square; 12% of their mean), and most where the defect rearranges the film widely. Nine more had saddles whose filled level lay over r²SCAN's conduction edge or within 0.3 eV of it, and at least four of those ionised. Even with their electrons kept at the defect, the nine fell by 25% on average (17% in HSE06 at those structures), and two by over 75%. At the same structures, 31 r²SCAN barriers differed in VASP by 0.05 eV (root mean square; 6%). Against the RPA at the same structures, 36 barriers of defects with H were on average 12% lower in r²SCAN, and 7 to 8% in HSE06 and DD-PBE0, while HISS's scattered by 12%. For 24 of bare vacancies, the root mean square difference was 5% in HSE06 and DD-PBE0, 10% in r²SCAN and 14% in HISS.", "lab_check": "We found no measured barrier or rate that is known to be this defect's, so these values are unchecked. Models of films' anneals and transistors' drift that were built on like calculations have missed their tests against measurements.", "cell": {"atoms": "In24 Ga36 Zn12 O102", "side_Å": 13.04, "film's_density_g/cm³": 5.81}, "site": "cell 4, site 146 (In2Ga2), an O that was chosen at random, apart from its cell's others", "charges": [{"charge": "+1", "start": {"vacant_O_site_in_the_perfect_film": {"its_metals_(and_how_many_O_each_has)": "Ga at 1.86 Å (4 O), Ga at 2.06 Å (6 O), In at 2.20 Å (5 O), In at 2.23 Å (5 O)", "Bader_charge_e": -1.3, "electron's_potential_energy_over_the_mean_at_O_eV": -0.7}, "hydrogen_is": "H on metal", "hydrogen": [{"nearest_O_Å": 2.549, "its_metals": "Ga at 1.62 Å (3 O), Ga at 2.16 Å (5 O)", "Bader_charge_e": -0.48}]}, "search": "36 relaxations at neighbouring places, 31 NEBs and 31 saddles", "hops": [{"hop": "from H on metal to a hydroxyl", "saddles_on_the_way": 1, "H_moves_Å": [2.69], "film's_change": {"furthest_move": "In by 0.39 Å"}, "saddle": {"its_unstable_mode_moves_most": "H", "hydrogen": [{"nearest_O_Å": 1.41, "next_O_Å": 2.53, "between_those_O_Å": 2.71, "nearest_O's_metals": "Ga at 1.96 Å (5 O), Ga at 1.97 Å (5 O), Ga at 2.22 Å (6 O)", "its_metals": "Ga at 1.76 Å (3 O), Ga at 2.15 Å (5 O)", "Bader_charge_e": 0.02}], "atoms_within_3.5_Å_of_the_moving_H_xyz": "H 0.00 0.00 0.00; O -1.09 0.85 -0.27; Ga 1.42 -1.03 0.07; Ga -1.98 -0.78 0.34; O -1.41 -1.62 -1.34; Ga -0.27 2.17 -1.48; O 2.73 0.41 -0.22; In 0.32 0.12 2.75; O -1.74 -0.15 2.21; O 0.12 0.76 -2.73; O 0.92 1.95 2.05; Ga -1.29 -0.44 -2.73; O 2.10 -1.18 1.89; O 1.17 2.81 -0.50; Ga 2.42 1.97 0.91; O 1.90 -2.74 -0.65", "imaginary_wavenumber_cm⁻¹": 1120}, "end": {"hydrogen_is": "a hydroxyl", "hydrogen": [{"nearest_O_Å": 0.978, "next_O_Å": 1.95, "between_those_O_Å": 2.89, "nearest_O's_metals": "Ga at 2.02 Å (5 O), Ga at 2.03 Å (5 O)", "Bader_charge_e": 0.6}], "trapped_electrons": {"of_the_highest_filled_level": "Ga with 3 O has 20% (and gains 0.71 e), In with 4 O has 11% (and gains 0.35 e), In with 5 O has 4% (and gains 0.15 e)", "closest_of_those_metals": "Ga–In at 3.03 Å, against 3.36 in the perfect film"}}, "end_over_the_start_eV": {"r²SCAN": -0.72, "HSE06": -0.73, "DD-PBE0": -0.68, "HISS": -0.48, "HSE06, relaxed": -0.72}, "barrier's_range_across_methods": {"eV": 0.35, "percent_of_their_mean": 39}, "zero-point_change_eV": -0.1, "rates": {"100 °C": {"prefactor_THz": 300.0, "log10_of_the_rate_per_second": {"r²SCAN": 4.2, "HSE06": 2.9, "DD-PBE0": 2.2, "HISS": -0.5, "HSE06, relaxed": 2.9}, "range_in_decades": 4.7, "H's_rate_over_D's": 2.8}, "250 °C": {"prefactor_THz": 110.0, "log10_of_the_rate_per_second": {"r²SCAN": 6.7, "HSE06": 5.8, "DD-PBE0": 5.3, "HISS": 3.4, "HSE06, relaxed": 5.8}, "range_in_decades": 3.3, "H's_rate_over_D's": 1.9}, "400 °C": {"prefactor_THz": 72.0, "log10_of_the_rate_per_second": {"r²SCAN": 8.2, "HSE06": 7.4, "DD-PBE0": 7.0, "HISS": 5.6, "HSE06, relaxed": 7.4}, "range_in_decades": 2.6, "H's_rate_over_D's": 1.7}}}, {"hop": "from H on metal to a hydroxyl", "saddles_on_the_way": 2, "H_moves_Å": [1.75], "film's_change": {"furthest_move": "Ga by 1.48 Å", "move_over_0.5_Å": "1 Ga", "bonds_made": "2 Ga–O"}, "saddle": {"its_unstable_mode_moves_most": "H", "hydrogen": [{"nearest_O_Å": 1.393, "next_O_Å": 2.88, "between_those_O_Å": 3.47, "nearest_O's_metals": "Zn at 1.97 Å (4 O), Ga at 2.07 Å (5 O), In at 2.23 Å (5 O)", "its_metals": "In at 2.17 Å (4 O), In at 2.23 Å (4 O)", "Bader_charge_e": -0.05}], "atoms_within_3.5_Å_of_the_moving_H_xyz": "H 0.00 0.00 0.00; O 1.39 0.08 -0.07; In -1.55 -1.49 0.31; In -0.90 1.65 1.20; Zn 1.55 -1.37 1.25; Ga 1.71 0.22 -2.11; O -0.51 0.32 2.82; O 0.08 -2.67 1.12; O 1.13 -1.49 -2.41; O 1.69 2.05 -1.88; Ga -2.98 0.90 -1.25; O -2.94 1.52 0.68; O -0.12 3.41 0.51", "imaginary_wavenumber_cm⁻¹": 1321}, "end": {"hydrogen_is": "a hydroxyl", "hydrogen": [{"nearest_O_Å": 0.981, "next_O_Å": 2.7, "between_those_O_Å": 2.73, "nearest_O's_metals": "Zn at 1.98 Å (4 O), In at 2.18 Å (5 O), Ga at 2.28 Å (5 O)", "Bader_charge_e": 0.5}], "trapped_electrons": {"of_the_highest_filled_level": "In with 4 O has 17% (and gains 0.51 e), In with 4 O has 13% (and gains 0.52 e)", "closest_of_those_metals": "In–In at 3.19 Å, against 3.58 in the perfect film"}}, "end_over_the_start_eV": {"r²SCAN": 0.63, "HSE06": 0.64, "DD-PBE0": 0.69, "HISS": 0.96, "HSE06, relaxed": 0.59}, "barrier_eV": {"r²SCAN": 1.24, "HSE06": 1.35, "DD-PBE0": 1.42, "HISS": 1.76, "HSE06, relaxed": 1.36}, "barrier's_range_across_methods": {"eV": 0.52, "percent_of_their_mean": 37}, "zero-point_change_eV": -0.11, "rates": {"100 °C": {"prefactor_THz": 86.0, "log10_of_the_rate_per_second": {"r²SCAN": -2.8, "HSE06": -4.3, "DD-PBE0": -5.3, "HISS": -9.8, "HSE06, relaxed": -4.5}, "range_in_decades": 7.1, "H's_rate_over_D's": 4.7}, "250 °C": {"prefactor_THz": 19.0, "log10_of_the_rate_per_second": {"r²SCAN": 1.4, "HSE06": 0.2, "DD-PBE0": -0.4, "HISS": -3.7, "HSE06, relaxed": 0.1}, "range_in_decades": 5.0, "H's_rate_over_D's": 2.4}, "400 °C": {"prefactor_THz": 11.0, "log10_of_the_rate_per_second": {"r²SCAN": 3.8, "HSE06": 2.9, "DD-PBE0": 2.4, "HISS": -0.1, "HSE06, relaxed": 2.8}, "range_in_decades": 3.9, "H's_rate_over_D's": 1.9}}}, {"hop": "from H on metal to a hydroxyl", "saddles_on_the_way": 1, "H_moves_Å": [2.8], "film's_change": {"furthest_move": "In by 0.42 Å"}, "saddle": {"its_unstable_mode_moves_most": "H", "hydrogen": [{"nearest_O_Å": 1.513, "its_metals": "Ga at 2.09 Å (3 O), In at 2.12 Å (4 O)", "Bader_charge_e": 0.0}], "imaginary_wavenumber_cm⁻¹": 1361}, "end": {"hydrogen_is": "a hydroxyl", "hydrogen": [{"nearest_O_Å": 0.973, "next_O_Å": 2.31, "between_those_O_Å": 2.91, "nearest_O's_metals": "Ga at 1.98 Å (4 O), Ga at 2.01 Å (4 O)", "Bader_charge_e": 0.56}], "trapped_electrons": {"of_the_highest_filled_level": "Ga with 3 O has 19% (and gains 0.71 e), In with 4 O has 11% (and gains 0.40 e)", "closest_of_those_metals": "Ga–In at 3.09 Å, against 3.48 in the perfect film"}}, "end_over_the_start_eV": {"r²SCAN": 0.35, "HSE06": 0.3, "DD-PBE0": 0.34, "HISS": 0.55, "HSE06, relaxed": 0.3}, "barrier_eV": {"r²SCAN": 1.77, "HSE06": 1.92, "DD-PBE0": 2.01, "HISS": 2.33, "HSE06, relaxed": 1.93}, "barrier's_range_across_methods": {"eV": 0.56, "percent_of_their_mean": 28}, "zero-point_change_eV": -0.11, "rates": {"100 °C": {"prefactor_THz": 560.0, "log10_of_the_rate_per_second": {"r²SCAN": -9.2, "HSE06": -11.2, "DD-PBE0": -12.3, "HISS": -16.7, "HSE06, relaxed": -11.3}, "range_in_decades": 7.5, "H's_rate_over_D's": 5.0}, "250 °C": {"prefactor_THz": 120.0, "log10_of_the_rate_per_second": {"r²SCAN": -3.0, "HSE06": -4.5, "DD-PBE0": -5.3, "HISS": -8.4, "HSE06, relaxed": -4.5}, "range_in_decades": 5.3, "H's_rate_over_D's": 2.4}, "400 °C": {"prefactor_THz": 67.0, "log10_of_the_rate_per_second": {"r²SCAN": 0.5, "HSE06": -0.6, "DD-PBE0": -1.2, "HISS": -3.6, "HSE06, relaxed": -0.6}, "range_in_decades": 4.2, "H's_rate_over_D's": 1.9}}}]}], "note_on_the_runs": "A run of rough relaxations has up to four, with the time of all and the steps of the longest.", "run_times": ["rough r²SCAN relaxations of a search, in our DFT code, 9 runs (174 atoms): 466 to 3,318 s each on 4 vCPUs (AMD EPYC, Intel Xeon).", "rough r²SCAN bands, with their saddles and descents, in our DFT code, 17 runs (174 atoms): 120 to 3,393 s each on 8 vCPUs (AMD EPYC, Intel Xeon).", "rough r²SCAN bands, with their saddles and descents, in our DFT code, 14 runs (174 atoms): 567 to 3,819 s each on 4 vCPUs (AMD EPYC, Intel Xeon).", "r²SCAN saddle search and single point, in our DFT code, 3 runs (174 atoms): 236 to 616 s each on 8 vCPUs (AMD EPYC, Intel Xeon).", "single points in HSE06, DD-PBE0, HISS, with the search for lower states, in our DFT code, 6 runs (174 atoms): 45 to 63 s each on one H100.", "HSE06 saddle search and single point, in our DFT code, 3 runs (174 atoms): 32 to 34 s each on one H100.", "r²SCAN relaxation and single point, in our DFT code, 3 runs (174 atoms): 131 to 568 s each on 8 vCPUs (AMD EPYC, Intel Xeon).", "HSE06 relaxation and single point, in our DFT code, 3 runs (174 atoms): 28 to 31 s each on one H100.", "the whole cell's rough r²SCAN force constants, by finite differences, in our DFT code, 4 runs (174 atoms): 189 to 223 s each on one H100."]}